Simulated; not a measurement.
{"material": "Fdd2 Sr₃P₄(010) on P2/c GdTaO₄(010)", "family": "junctions of semiconductors and insulators", "design": {"substrate": "GdTaO4", "film": "Sr3P4", "fit": 1}, "method": "One abrupt interface between two stoichiometric slabs in vacuum, at 0 K, with the film strained to the substrate. Indices are on the axes of each space group's standard setting. Each crystal was relaxed beforehand in r²SCAN+rVV10 in VASP. The learned potential PET-MAD ranked its faces and endings, and with D3 chose the arrangement, and but for magnetic metals and some other magnets set the film's thinning and inner displacements and each slab's far face, which DFT holds as they are. r²SCAN+rVV10 in our DFT code (PAW, 480 eV, dipole correction) relaxed up to 6 Å on each side of the interface, and the same atoms of each slab alone, for up to three pairs of endings. The values are those of the pair with the highest work of separation less the cost of its two cuts, which is the potential's less what the bare slabs gain in DFT. Band edges are those of the unstrained bulk crystals in HSE06, plus any spin–orbit shift from r²SCAN in VASP, lined up by the atoms' potentials in each slab's middle, and followed to the interface along any field there.", "check_against_measurements": {"summary": "The valence offsets were compared with published measurements on 103 pairs, whatever face was measured, and the conduction offsets on 40, many of them derived from measured gaps. They were 0.91 and 0.93 eV off (root mean square). Half of the valence offsets were within 0.38 eV, but 19 missed by over 1 eV, and the worst by 3.9 eV. Sorted afterwards, those with a face that is said to be made neutral by a partly filled plane, or with a warning of a field, did no better than predicting no change, and those with a gap of over 6 eV were about 1.2 eV off. The work and the dipole are unchecked. About a fifth of the library was added after this comparison: most of its magnets, ordered alloys and semimetals, every crystal of over 24 atoms, and those with Pr, Nd or a noble gas.", "properties": {"valence offset": {"bar": "missed, with a mean error in a change of 0.92 eV, against a bar of 0.35 and 1.76 for predicting no change", "least_change_taken_as_resolved": "0.95 eV"}, "conduction offset": {"bar": "missed, with a mean error in a change of 0.70 eV, against a bar of 0.35 and 1.42 for predicting no change", "least_change_taken_as_resolved": "0.95 eV"}}}, "known_limit": "Where our DFT code holds a lanthanide's 4f shell in the core, it uses pslibrary's PAW files with an added f projector. That projector was set by agreement with VASP, so a repeat in VASP isn't wholly independent. Our DFT code often warns that a k-mesh, which is shifted off Γ, lacks the crystal's symmetry. For 107 bulk crystals with that warning, the HSE06 gaps were within 0.1 eV of VASP's. Its effect on the slabs is untested.", "warnings": ["The 4f electrons of Gd are held in the core, as for a trivalent atom, by pslibrary's PAW files with an added f projector that was set by agreement with VASP.", "Nothing tests how far the two crystals would react in time, or whether this interface could be grown. Other faces, endings or oxygen contents can give very different values."], "substrate": {"formula": "GdTaO4", "space_group": "P2/c", "lattice_lengths_A": [5.141, 5.462, 5.326], "face": "(010)", "cells_in_the_ending": 1, "outer_planes_before_relaxing": "O₂, Gd at 0.8 Å, Ta at 1.2 Å, O₂ at 1.9 Å", "on_the_relaxed_bare_face": "each element's outermost atom lies at a depth of 0.0 Å for O, 0.9 Å for Gd and 1.1 Å for Ta", "hse06_gap_eV": 5.6, "r2scan_rvv10_gap_without_spin_orbit_coupling_eV": 4.54, "spin_orbit_coupling_included": true, "bare_ionisation_energy_eV": 8.5, "bare_electron_affinity_eV": 2.9}, "film": {"formula": "Sr3P4", "space_group": "Fdd2", "lattice_lengths_A": [14.271, 17.356, 5.837], "face": "(010)", "cells_in_the_ending": 1, "outer_planes_before_relaxing": "SrP, SrP₂ at 1.4 Å, SrP at 2.8 Å", "on_the_relaxed_bare_face": "each element's outermost atom lies at a depth of 0.0 Å for Sr and 0.0 Å for P", "note": "The lattice lengths are the unstrained crystal's, and the bare levels the strained film's.", "hse06_gap_eV": 1.5, "r2scan_rvv10_gap_without_spin_orbit_coupling_eV": 1.08, "spin_orbit_coupling_included": true, "bare_ionisation_energy_eV": 3.7, "bare_electron_affinity_eV": 2.2}, "fit": "2 cells of Sr₃P₄(010) on 3 of GdTaO₄(010), with [101] along [10-1], in 81.6 Å² and 228 atoms; the film is strained by +1.6% and −3.6% in the plane and +0.9% along its normal", "values": {"valence_offset_eV": 4.43, "conduction_offset_eV": 0.33, "work_of_separation_J_per_m2": 0.88, "shortest_distance_across_A": 2.47, "interface_dipole_eV": -0.36, "alignment": "staggered (type II), with the lower conduction edge in GdTaO₄ and the higher valence edge in Sr₃P₄"}, "standard_errors": {}, "definitions": {"valence_offset_eV": "The film's valence edge less the substrate's.", "conduction_offset_eV": "The film's conduction edge less the substrate's.", "work_of_separation_J_per_m2": "The energy to part the interface into two relaxed slabs, with the film still strained.", "shortest_distance_across_A": "The shortest distance between an atom of the substrate and one of the film.", "interface_dipole_eV": "How far joining raises the film's levels against the substrate's, from where a common vacuum level puts them."}, "search": ["the learned potential PET-MAD, with D3's dispersion, relaxed 32 placings, and has a work of separation of 1.02 J/m² for this one", "GdTaO₄ ends, before relaxing and in one cell of its face, in O₂, Gd at 0.8 Å, Ta at 1.2 Å, O₂ at 1.9 Å", "Sr₃P₄ ends, before relaxing and in one cell of its face, in SrP, SrP₂ at 1.4 Å, SrP at 2.8 Å", "the potential has no spin, and was given Y in place of Gd"], "other_endings": [], "bonding": "shortest distance across 2.47 Å (Sr–O, the film's atom first); contacts within 1.17 times their covalent radii and 0.7 Å of both atoms' shortest: Sr–O 7.4 per nm² at 2.47–2.68 Å, P–Gd 2.5 per nm² at 2.82–3.16 Å", "structure": {"cell_A": [[5.76, 5.29, 0.0], [-9.663, 5.29, 0.0], [0.0, 0.0, 60.48]], "symbols": "O O Gd Ta O O O O Ta Gd O O O O Gd Ta O O O O Ta Gd O O O O Gd Ta O O O O Ta Gd O O O O Gd Ta O O O O Ta Gd O O O O Gd Ta O O O O Ta Gd O O O O Gd Ta O O O O Ta Gd O O O O Gd Ta O O O O Ta Gd O O O O Gd Ta O O O O Ta Gd O O O O Gd Ta O O O O Ta Gd O O O O Gd Ta O O O O Ta Gd O O O O Gd Ta O O O O Ta Gd O O O O Gd Ta O O O O Ta Gd O O Sr P P Sr P P Sr Sr P P Sr P P Sr Sr P P Sr P P Sr Sr P P Sr P P Sr Sr P P Sr P P Sr Sr P P Sr P P Sr Sr P P Sr P P Sr Sr P P Sr P P Sr Sr P P Sr P P Sr Sr P P Sr P P Sr Sr P P Sr P P Sr Sr P P Sr P P Sr", "substrate_atoms": 144, "positions_from_the_learned_potential_A": [[-8.23, 5.06, 6.6], [-0.51, 8.17, 6.6], [-4.37, 6.61, 7.56], [-7.25, 3.97, 7.7], [-2.86, 8.01, 8.44], [-5.88, 5.21, 8.45], [-0.47, 7.87, 9.25], [-3.13, 5.35, 9.25], [-1.8, 6.61, 9.94], [-4.06, 9.26, 10.29], [-0.62, 5.8, 11.12], [-2.98, 7.43, 11.12], [-8.43, 4.75, 12.01], [-0.31, 8.47, 12.01], [-4.37, 6.61, 12.84], [-1.49, 9.26, 13.23], [-2.82, 7.98, 13.95], [-5.91, 5.24, 13.95], [-0.46, 7.89, 14.62], [-3.13, 5.33, 14.62], [-1.8, 6.61, 15.34], [-4.06, 9.26, 15.74], [-0.62, 5.83, 16.56], [-2.98, 7.39, 16.56], [-8.43, 4.75, 17.48], [-0.31, 8.47, 17.48], [-4.37, 6.61, 18.3], [-1.49, 9.26, 18.7], [-2.82, 7.98, 19.41], [-5.91, 5.24, 19.41], [-0.46, 7.89, 20.09], [-3.13, 5.33, 20.09], [-1.8, 6.61, 20.8], [-4.06, 9.26, 21.2], [-0.62, 5.83, 22.02], [-2.98, 7.39, 22.02], [-8.43, 4.75, 22.91], [-0.29, 8.44, 22.97], [-4.36, 6.61, 23.7], [-1.51, 9.25, 24.11], [-2.82, 7.96, 24.87], [-5.96, 5.28, 24.77], [-0.45, 7.93, 25.68], [-3.16, 5.35, 25.68], [-1.79, 6.63, 26.31], [-4.08, 9.26, 26.57], [-0.68, 5.67, 27.49], [-2.83, 7.58, 27.55], [2.05, 5.06, 6.6], [-5.65, 8.17, 6.6], [0.15, 1.32, 7.56], [3.03, 3.97, 7.7], [1.66, 2.73, 8.44], [4.41, 5.21, 8.45], [-5.61, 7.87, 9.25], [-8.27, 5.35, 9.25], [-6.94, 6.61, 9.94], [0.46, 3.97, 10.29], [-5.76, 5.8, 11.12], [1.54, 2.14, 11.12], [1.85, 4.75, 12.01], [-5.45, 8.47, 12.01], [0.15, 1.32, 12.84], [3.03, 3.97, 13.23], [1.7, 2.69, 13.95], [4.37, 5.24, 13.95], [-5.6, 7.89, 14.62], [-8.27, 5.33, 14.62], [-6.94, 6.61, 15.34], [0.46, 3.97, 15.74], [-5.76, 5.83, 16.56], [1.54, 2.1, 16.56], [1.85, 4.75, 17.48], [-5.45, 8.47, 17.48], [0.15, 1.32, 18.3], [3.03, 3.97, 18.7], [1.7, 2.69, 19.41], [4.37, 5.24, 19.41], [-5.6, 7.89, 20.09], [-8.27, 5.33, 20.09], [-6.94, 6.61, 20.8], [0.46, 3.97, 21.2], [-5.76, 5.83, 22.02], [1.54, 2.1, 22.02], [1.86, 4.79, 22.94], [-5.43, 8.46, 22.96], [0.14, 1.31, 23.67], [3.05, 3.99, 24.11], [1.67, 2.73, 24.79], [4.37, 5.26, 24.84], [-5.61, 7.94, 25.63], [-8.37, 5.3, 25.5], [-7.02, 6.61, 26.12], [0.54, 3.96, 26.54], [-6.06, 5.66, 27.37], [1.49, 2.1, 27.37], [-3.09, 5.06, 6.6], [-1.12, 2.88, 6.6], [0.77, 6.61, 7.56], [-2.11, 3.97, 7.7], [-3.48, 2.73, 8.44], [-0.73, 5.21, 8.45], [-1.09, 2.58, 9.25], [2.01, 5.35, 9.25], [3.34, 6.61, 9.94], [-4.68, 3.97, 10.29], [4.53, 5.8, 11.12], [-3.6, 2.14, 11.12], [-3.29, 4.75, 12.01], [-0.92, 3.18, 12.01], [0.77, 6.61, 12.84], [-2.11, 3.97, 13.23], [-3.44, 2.69, 13.95], [-0.77, 5.24, 13.95], [-1.08, 2.6, 14.62], [2.01, 5.33, 14.62], [-2.42, 1.32, 15.34], [-4.68, 3.97, 15.74], [4.53, 5.83, 16.56], [-3.6, 2.1, 16.56], [-3.29, 4.75, 17.48], [-0.92, 3.18, 17.48], [0.77, 6.61, 18.3], [-2.11, 3.97, 18.7], [-3.44, 2.69, 19.41], [-0.77, 5.24, 19.41], [-1.08, 2.6, 20.09], [2.01, 5.33, 20.09], [-2.42, 1.32, 20.8], [-4.68, 3.97, 21.2], [4.53, 5.83, 22.02], [-3.6, 2.1, 22.02], [-3.3, 4.77, 22.99], [-0.93, 3.17, 22.97], [0.79, 6.62, 23.71], [-2.09, 3.98, 24.16], [-3.42, 2.69, 24.87], [-0.78, 5.29, 24.86], [-1.05, 2.66, 25.63], [2.01, 5.33, 25.61], [-2.37, 1.33, 26.29], [-4.67, 3.99, 26.64], [4.61, 5.8, 27.44], [-3.45, 2.2, 27.51], [-1.35, 1.19, 53.87], [-1.28, 4.25, 53.88], [0.31, 3.46, 52.57], [0.26, 6.43, 52.38], [2.45, 4.29, 52.69], [2.99, 5.94, 51.24], [-4.49, 9.07, 51.09], [1.34, 3.84, 49.63], [-0.9, 5.97, 49.5], [-1.41, 4.26, 48.18], [-3.52, 6.48, 48.17], [-5.53, 8.7, 48.14], [2.57, 4.31, 46.83], [-7.34, 6.51, 46.74], [-2.51, 3.86, 45.22], [-0.31, 1.66, 45.13], [-0.7, 6.06, 43.82], [1.31, 3.83, 43.79], [-6.24, 6.91, 43.78], [-5.73, 8.61, 42.45], [-1.55, 1.19, 42.35], [0.35, 6.48, 40.86], [0.07, 3.33, 40.76], [-0.44, 1.61, 39.43], [-2.55, 3.83, 39.41], [3.16, 6.06, 39.39], [-6.12, 6.95, 38.08], [1.34, 3.86, 37.99], [-1.53, 1.22, 36.47], [-1.28, 4.3, 36.37], [0.28, 3.41, 35.07], [0.34, 6.48, 35.04], [2.44, 4.26, 35.03], [2.96, 5.94, 33.71], [-4.46, 9.1, 33.48], [1.34, 3.87, 32.13], [-0.91, 6.06, 31.98], [-1.33, 4.3, 30.68], [-3.17, 6.64, 29.96], [-5.38, 8.77, 30.46], [2.52, 4.31, 29.4], [-7.06, 6.53, 29.45], [-3.3, 6.48, 53.87], [-3.23, 9.54, 53.88], [-1.64, 8.75, 52.57], [-7.45, 6.43, 52.38], [-5.26, 4.29, 52.69], [-4.73, 5.94, 51.24], [-2.54, 3.78, 51.09], [-6.37, 3.84, 49.63], [-8.62, 5.97, 49.5], [-3.36, 9.55, 48.18], [-1.57, 1.19, 48.17], [-3.58, 3.41, 48.14], [-5.14, 4.31, 46.83], [0.37, 6.51, 46.74], [-4.46, 9.15, 45.22], [-2.26, 6.95, 45.13], [-8.41, 6.06, 43.82], [-6.4, 3.83, 43.79], [1.47, 6.91, 43.78], [-3.78, 3.32, 42.45], [-3.5, 6.48, 42.35], [-7.36, 6.48, 40.86], [-1.88, 8.62, 40.76], [-2.39, 6.9, 39.43], [-4.5, 9.12, 39.41], [-4.55, 6.06, 39.39], [1.59, 6.95, 38.08], [-6.37, 3.86, 37.99], [-3.49, 6.51, 36.47], [-3.24, 9.59, 36.37], [-1.67, 8.7, 35.07], [-7.37, 6.48, 35.04], [-5.27, 4.26, 35.03], [-4.76, 5.96, 33.72], [-2.48, 3.84, 33.57], [-6.34, 3.87, 32.12], [-8.69, 6.02, 31.97], [-3.3, 9.68, 30.5], [-1.36, 1.3, 29.88], [-3.4, 3.42, 30.8], [-4.92, 4.3, 29.47], [0.7, 6.57, 29.36]], "relaxed_positions_A": [[-8.23, 5.06, 6.6], [-0.51, 8.17, 6.6], [-4.37, 6.61, 7.56], [-7.25, 3.97, 7.7], [-2.86, 8.01, 8.44], [-5.88, 5.21, 8.45], [-0.47, 7.87, 9.25], [-3.13, 5.35, 9.25], [-1.8, 6.61, 9.94], [-4.06, 9.26, 10.29], [-0.62, 5.8, 11.12], [-2.98, 7.43, 11.12], [-8.43, 4.75, 12.01], [-0.31, 8.47, 12.01], [-4.37, 6.61, 12.84], [-1.49, 9.26, 13.23], [-2.82, 7.98, 13.95], [-5.91, 5.24, 13.95], [-0.46, 7.89, 14.62], [-3.13, 5.33, 14.62], [-1.8, 6.61, 15.34], [-4.06, 9.26, 15.74], [-0.62, 5.83, 16.56], [-2.98, 7.39, 16.56], [-8.43, 4.75, 17.48], [-0.31, 8.47, 17.48], [-4.37, 6.61, 18.3], [-1.49, 9.26, 18.7], [-2.82, 7.98, 19.41], [-5.91, 5.24, 19.41], [-0.46, 7.89, 20.09], [-3.13, 5.33, 20.09], [-1.8, 6.61, 20.8], [-4.06, 9.26, 21.2], [-0.62, 5.83, 22.02], [-2.98, 7.39, 22.02], [-8.44, 4.75, 22.93], [-0.31, 8.45, 22.97], [-4.36, 6.61, 23.78], [-1.53, 9.23, 24.15], [-2.8, 7.92, 24.87], [-5.99, 5.29, 24.77], [-0.44, 7.94, 25.67], [-3.15, 5.34, 25.67], [-1.79, 6.63, 26.32], [-4.11, 9.27, 26.82], [-0.67, 5.69, 27.48], [-2.8, 7.53, 27.59], [2.05, 5.06, 6.6], [-5.65, 8.17, 6.6], [0.15, 1.32, 7.56], [3.03, 3.97, 7.7], [1.66, 2.73, 8.44], [4.41, 5.21, 8.45], [-5.61, 7.87, 9.25], [-8.27, 5.35, 9.25], [-6.94, 6.61, 9.94], [0.46, 3.97, 10.29], [-5.76, 5.8, 11.12], [1.54, 2.14, 11.12], [1.85, 4.75, 12.01], [-5.45, 8.47, 12.01], [0.15, 1.32, 12.84], [3.03, 3.97, 13.23], [1.7, 2.69, 13.95], [4.37, 5.24, 13.95], [-5.6, 7.89, 14.62], [-8.27, 5.33, 14.62], [-6.94, 6.61, 15.34], [0.46, 3.97, 15.74], [-5.76, 5.83, 16.56], [1.54, 2.1, 16.56], [1.85, 4.75, 17.48], [-5.45, 8.47, 17.48], [0.15, 1.32, 18.3], [3.03, 3.97, 18.7], [1.7, 2.69, 19.41], [4.37, 5.24, 19.41], [-5.6, 7.89, 20.09], [-8.27, 5.33, 20.09], [-6.94, 6.61, 20.8], [0.46, 3.97, 21.2], [-5.76, 5.83, 22.02], [1.54, 2.1, 22.02], [1.88, 4.77, 22.95], [-5.43, 8.47, 22.97], [0.14, 1.32, 23.76], [3.06, 4.0, 24.16], [1.7, 2.71, 24.81], [4.36, 5.29, 24.87], [-5.61, 7.97, 25.65], [-8.36, 5.23, 25.57], [-7.01, 6.59, 26.14], [0.59, 3.96, 26.7], [-5.97, 5.75, 27.38], [1.47, 2.0, 27.38], [-3.09, 5.06, 6.6], [-1.12, 2.88, 6.6], [0.77, 6.61, 7.56], [-2.11, 3.97, 7.7], [-3.48, 2.73, 8.44], [-0.73, 5.21, 8.45], [-1.09, 2.58, 9.25], [2.01, 5.35, 9.25], [3.34, 6.61, 9.94], [-4.68, 3.97, 10.29], [4.53, 5.8, 11.12], [-3.6, 2.14, 11.12], [-3.29, 4.75, 12.01], [-0.92, 3.18, 12.01], [0.77, 6.61, 12.84], [-2.11, 3.97, 13.23], [-3.44, 2.69, 13.95], [-0.77, 5.24, 13.95], [-1.08, 2.6, 14.62], [2.01, 5.33, 14.62], [-2.42, 1.32, 15.34], [-4.68, 3.97, 15.74], [4.53, 5.83, 16.56], [-3.6, 2.1, 16.56], [-3.29, 4.75, 17.48], [-0.92, 3.18, 17.48], [0.77, 6.61, 18.3], [-2.11, 3.97, 18.7], [-3.44, 2.69, 19.41], [-0.77, 5.24, 19.41], [-1.08, 2.6, 20.09], [2.01, 5.33, 20.09], [-2.42, 1.32, 20.8], [-4.68, 3.97, 21.2], [4.53, 5.83, 22.02], [-3.6, 2.1, 22.02], [-3.29, 4.76, 22.98], [-0.93, 3.18, 22.96], [0.79, 6.62, 23.79], [-2.08, 3.98, 24.19], [-3.4, 2.68, 24.87], [-0.79, 5.31, 24.84], [-1.06, 2.69, 25.65], [2.0, 5.34, 25.61], [-2.39, 1.36, 26.32], [-4.67, 4.0, 26.69], [4.6, 5.9, 27.5], [-3.47, 2.21, 27.53], [-1.35, 1.19, 53.82], [-1.28, 4.25, 53.84], [0.3, 3.46, 52.53], [0.26, 6.44, 52.34], [2.45, 4.29, 52.65], [2.98, 5.94, 51.19], [-4.5, 9.07, 51.05], [1.34, 3.84, 49.58], [-0.91, 5.97, 49.46], [-1.42, 4.26, 48.14], [-3.53, 6.48, 48.12], [-5.54, 8.7, 48.1], [2.56, 4.31, 46.79], [-7.35, 6.51, 46.7], [-2.52, 3.86, 45.18], [-0.31, 1.66, 45.08], [-0.7, 6.06, 43.78], [1.31, 3.83, 43.75], [-6.25, 6.91, 43.74], [-5.74, 8.62, 42.41], [-1.56, 1.19, 42.3], [0.35, 6.48, 40.82], [0.07, 3.33, 40.71], [-0.44, 1.62, 39.38], [-2.55, 3.83, 39.37], [3.15, 6.06, 39.34], [-6.12, 6.95, 38.04], [1.34, 3.87, 37.94], [-1.54, 1.22, 36.43], [-1.29, 4.31, 36.33], [0.27, 3.41, 35.03], [0.33, 6.48, 35.0], [2.44, 4.26, 34.99], [2.98, 5.94, 33.64], [-4.48, 9.1, 33.44], [1.34, 3.86, 32.09], [-0.9, 6.01, 31.93], [-1.38, 4.25, 30.64], [-3.22, 6.58, 30.06], [-5.38, 8.78, 30.21], [2.42, 4.32, 29.26], [-7.08, 6.52, 29.45], [-3.31, 6.48, 53.82], [-3.23, 9.54, 53.84], [-1.65, 8.75, 52.53], [-7.45, 6.44, 52.34], [-5.26, 4.29, 52.65], [-4.73, 5.94, 51.19], [-2.54, 3.78, 51.05], [-6.37, 3.84, 49.58], [-8.62, 5.97, 49.46], [-3.37, 9.55, 48.14], [-1.58, 1.19, 48.12], [-3.58, 3.41, 48.1], [-5.15, 4.31, 46.79], [0.36, 6.51, 46.7], [-4.47, 9.15, 45.18], [-2.27, 6.95, 45.08], [-8.42, 6.06, 43.78], [-6.4, 3.83, 43.75], [1.46, 6.91, 43.74], [-3.79, 3.33, 42.41], [-3.51, 6.48, 42.3], [-7.36, 6.48, 40.82], [-1.88, 8.62, 40.71], [-2.39, 6.91, 39.38], [-4.5, 9.12, 39.37], [-4.56, 6.06, 39.34], [1.59, 6.95, 38.04], [-6.37, 3.87, 37.94], [-3.49, 6.51, 36.43], [-3.24, 9.6, 36.33], [-1.68, 8.7, 35.03], [-7.38, 6.48, 35.0], [-5.27, 4.26, 34.99], [-4.76, 5.99, 33.67], [-2.5, 3.85, 33.57], [-6.34, 3.88, 32.14], [-8.71, 5.94, 31.86], [-3.31, 9.64, 30.32], [-1.43, 1.29, 30.01], [-3.47, 3.4, 30.83], [-4.96, 4.29, 29.49], [0.63, 6.6, 29.37]], "largest_force_eV_per_A": 0.044}, "run_times": ["structure search with the learned potential PET-MAD and D3 (228 atoms): 458 s on 16 vCPUs (AMD EPYC).", "r²SCAN+rVV10 potentials and edges of a bulk crystal in our DFT code (12 atoms): 5 s on 16 vCPUs (AMD EPYC).", "HSE06 band edges of a bulk crystal in our DFT code (12 atoms): 31 s on 16 vCPUs (AMD EPYC).", "r²SCAN+rVV10 potentials and edges of a bulk crystal in our DFT code (14 atoms): 8 s on 16 vCPUs (AMD EPYC).", "HSE06 band edges of a bulk crystal in our DFT code (14 atoms): 17 s on 16 vCPUs (AMD EPYC).", "r²SCAN+rVV10 relaxation of a slab in our DFT code, 2 runs (144 to 228 atoms): 552 to 3,466 s each on 16 vCPUs (AMD EPYC, Intel Xeon).", "r²SCAN+rVV10 single point of a slab in our DFT code, 2 runs (144 to 228 atoms): 234 to 1,901 s each on 16 vCPUs (AMD EPYC).", "r²SCAN+rVV10 relaxation of a slab in our DFT code (84 atoms): 48 s on 16 vCPUs (AMD EPYC).", "r²SCAN+rVV10 single point of a slab in our DFT code (84 atoms): 38 s on 16 vCPUs (AMD EPYC)."]}